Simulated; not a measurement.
{"material": "I-42d AgGaS₂(110) on P6₃/mmc Zr₂N₂S(0001)", "family": "junctions of semiconductors and insulators", "design": {"substrate": "Zr2N2S", "film": "AgGaS2", "fit": 1}, "method": "One abrupt interface between two stoichiometric slabs in vacuum, at 0 K, with the film strained to the substrate. Indices are on the axes of each space group's standard setting. Each crystal was relaxed beforehand in r²SCAN+rVV10 in VASP. The learned potential PET-MAD ranked its faces and endings, and with D3 chose the arrangement, and but for magnetic metals and some other magnets set the film's thinning and inner displacements and each slab's far face, which DFT holds as they are. r²SCAN+rVV10 in our DFT code (PAW, 480 eV, dipole correction) relaxed up to 6 Å on each side of the interface, and the same atoms of each slab alone, for up to three pairs of endings. The values are those of the pair with the highest work of separation less the cost of its two cuts, which is the potential's less what the bare slabs gain in DFT. Band edges are those of the unstrained bulk crystals in HSE06, plus any spin–orbit shift from r²SCAN in VASP, lined up by the atoms' potentials in each slab's middle, and followed to the interface along any field there.", "check_against_measurements": {"summary": "The valence offsets were compared with published measurements on 103 pairs, whatever face was measured, and the conduction offsets on 40, many of them derived from measured gaps. They were 0.91 and 0.93 eV off (root mean square). Half of the valence offsets were within 0.38 eV, but 19 missed by over 1 eV, and the worst by 3.9 eV. Sorted afterwards, those with a face that is said to be made neutral by a partly filled plane, or with a warning of a field, did no better than predicting no change, and those with a gap of over 6 eV were about 1.2 eV off. The work and the dipole are unchecked. About a fifth of the library was added after this comparison: most of its magnets, ordered alloys and semimetals, every crystal of over 24 atoms, and those with Pr, Nd or a noble gas.", "properties": {"valence offset": {"bar": "missed, with a mean error in a change of 0.92 eV, against a bar of 0.35 and 1.76 for predicting no change", "least_change_taken_as_resolved": "0.95 eV"}, "conduction offset": {"bar": "missed, with a mean error in a change of 0.70 eV, against a bar of 0.35 and 1.42 for predicting no change", "least_change_taken_as_resolved": "0.95 eV"}}}, "known_limit": "Our DFT code often warns that a k-mesh, which is shifted off Γ, lacks the crystal's symmetry. For 107 bulk crystals with that warning, the HSE06 gaps were within 0.1 eV of VASP's. Its effect on the slabs is untested.", "warnings": ["Nothing tests how far the two crystals would react in time, or whether this interface could be grown. Other faces, endings or oxygen contents can give very different values."], "substrate": {"formula": "Zr2N2S", "space_group": "P6_3/mmc", "lattice_lengths_A": [3.612, 3.612, 12.842], "face": "(0001)", "cells_in_the_ending": 1, "outer_planes_before_relaxing": "N, Zr at 0.4 Å, S at 2.3 Å", "on_the_relaxed_bare_face": "each element's outermost atom lies at a depth of 0.0 Å for N, 0.5 Å for Zr and 2.4 Å for S", "hse06_gap_eV": 1.43, "r2scan_rvv10_gap_without_spin_orbit_coupling_eV": 0.88, "spin_orbit_coupling_included": true, "bare_ionisation_energy_eV": 5.73, "bare_electron_affinity_eV": 4.3}, "film": {"formula": "AgGaS2", "space_group": "I-42d", "lattice_lengths_A": [5.735, 5.735, 10.313], "face": "(110)", "cells_in_the_ending": 1, "outer_planes_before_relaxing": "AgGaS, S at 0.3 Å, AgGaS at 2.1 Å, S at 2.3 Å", "on_the_relaxed_bare_face": "each element's outermost atom lies at a depth of 0.0 Å for S, 1.1 Å for Ga and 1.1 Å for Ag", "note": "The lattice lengths are the unstrained crystal's, and the bare levels the strained film's.", "hse06_gap_eV": 2.27, "r2scan_rvv10_gap_without_spin_orbit_coupling_eV": 1.56, "spin_orbit_coupling_included": true, "bare_ionisation_energy_eV": 6.46, "bare_electron_affinity_eV": 4.19}, "fit": "2 cells of AgGaS₂(110) on 7 of Zr₂N₂S(0001), with [1-11] along [1-100], in 79.1 Å² and 228 atoms; the film is strained by −0.7% and −4.8% in the plane and +2.8% along its normal", "values": {"valence_offset_eV": 0.09, "conduction_offset_eV": 0.93, "work_of_separation_J_per_m2": 0.6, "shortest_distance_across_A": 1.98, "interface_dipole_eV": 0.81, "alignment": "between types I and II, as the two valence edges are nearly level"}, "standard_errors": {}, "definitions": {"valence_offset_eV": "The film's valence edge less the substrate's.", "conduction_offset_eV": "The film's conduction edge less the substrate's.", "work_of_separation_J_per_m2": "The energy to part the interface into two relaxed slabs, with the film still strained.", "shortest_distance_across_A": "The shortest distance between an atom of the substrate and one of the film.", "interface_dipole_eV": "How far joining raises the film's levels against the substrate's, from where a common vacuum level puts them."}, "search": ["the learned potential PET-MAD, with D3's dispersion, relaxed 32 placings, and has a work of separation of 0.70 J/m² for this one", "Zr₂N₂S ends, before relaxing and in one cell of its face, in N, Zr at 0.4 Å, S at 2.3 Å", "AgGaS₂ ends, before relaxing and in one cell of its face, in AgGaS, S at 0.3 Å, AgGaS at 2.1 Å, S at 2.3 Å"], "other_endings": [], "bonding": "shortest distance across 1.98 Å (Ga–N, the film's atom first); contacts within 1.17 times their covalent radii and 0.7 Å of both atoms' shortest: Ga–N 2.5 per nm² at 1.98–2.03 Å, Ag–N 1.3 per nm² at 2.26 Å, S–Zr 5.1 per nm² at 2.60–2.91 Å, Ag–Zr 1.3 per nm² at 3.32 Å", "structure": {"cell_A": [[0.0, 6.256, 0.0], [-12.641, -3.128, 0.0], [0.0, 0.0, 61.44]], "symbols": "N Zr S Zr N N Zr S Zr N N Zr S Zr N N Zr S Zr N N Zr S Zr N N Zr S Zr N N Zr S Zr N N Zr S Zr N N Zr S Zr N N Zr S Zr N N Zr S Zr N N Zr S Zr N N Zr S Zr N N Zr S Zr N N Zr S Zr N N Zr S Zr N N Zr S Zr N N Zr S Zr N N Zr S Zr N N Zr S Zr N N Zr S Zr N N Zr S Zr N N Zr S Zr N N Zr S Zr N N Zr S Zr N N Zr S Zr N N Zr S Zr N N Zr S Zr N S Ag Ga S S Ag Ga S S Ag Ga S S Ag Ga S S Ag Ga S S Ag Ga S S Ag Ga S S Ag Ga S S Ag Ga S S Ag Ga S S Ag Ga S S Ag Ga S S Ag Ga S S Ag Ga S S Ag Ga S S Ag Ga S S Ag Ga S S Ag Ga S S Ag Ga S S Ag Ga S S Ag Ga S S Ag Ga S", "substrate_atoms": 140, "positions_from_the_learned_potential_A": [[-9.03, 1.05, 6.9], [-10.83, 2.09, 7.44], [-10.83, 0.0, 9.31], [-10.84, 2.09, 11.21], [-9.03, 1.04, 11.65], [-10.84, 2.09, 13.39], [-9.03, 1.04, 13.83], [-10.84, 0.0, 15.73], [-9.03, 1.04, 17.62], [-10.84, 2.09, 18.07], [-9.03, 1.04, 19.81], [-10.84, 2.09, 20.25], [-10.84, 0.0, 22.15], [-10.84, 2.09, 24.04], [-9.03, 1.04, 24.49], [-10.85, 2.08, 26.24], [-9.03, 1.05, 26.67], [-10.81, -0.03, 28.62], [-8.98, 1.01, 30.52], [-10.73, 2.12, 30.82], [-5.42, 1.05, 6.9], [-7.22, 2.09, 7.44], [-7.22, 0.0, 9.31], [-7.23, 2.09, 11.21], [-5.42, 1.04, 11.65], [-7.22, 2.09, 13.39], [-5.42, 1.04, 13.83], [-7.22, -0.0, 15.73], [-5.42, 1.04, 17.62], [-7.22, 2.09, 18.07], [-5.42, 1.04, 19.81], [-7.22, 2.09, 20.25], [-7.22, -0.0, 22.15], [-7.22, 2.09, 24.04], [-5.42, 1.04, 24.49], [-7.23, 2.07, 26.21], [-5.42, 1.05, 26.63], [-7.27, -0.05, 28.55], [-5.43, 1.03, 30.22], [-7.18, 1.99, 30.85], [-7.22, 4.18, 6.9], [-9.03, -1.04, 7.44], [-9.03, 3.13, 9.31], [-9.03, -1.04, 11.21], [-7.22, 4.17, 11.65], [-9.03, -1.04, 13.39], [-7.22, 4.17, 13.83], [-9.03, 3.13, 15.73], [-7.22, 4.17, 17.62], [-9.03, -1.04, 18.07], [-7.22, 4.17, 19.81], [-9.03, -1.04, 20.25], [-9.03, 3.13, 22.15], [-9.03, -1.04, 24.04], [-7.22, 4.17, 24.49], [-9.04, -1.04, 26.22], [-7.24, 4.17, 26.66], [-9.01, 3.12, 28.54], [-7.11, 4.09, 30.5], [-9.02, -1.28, 31.12], [-1.8, 1.05, 6.9], [-3.61, 2.09, 7.44], [-3.61, 0.0, 9.31], [-3.61, 2.09, 11.21], [-1.81, 1.04, 11.65], [-3.61, 2.09, 13.39], [-1.81, 1.04, 13.83], [-3.61, -0.0, 15.73], [-1.81, 1.04, 17.62], [-3.61, 2.09, 18.07], [-1.81, 1.04, 19.81], [-3.61, 2.09, 20.25], [-3.61, -0.0, 22.15], [-3.61, 2.09, 24.04], [-1.81, 1.04, 24.49], [-3.6, 2.09, 26.22], [-1.8, 1.04, 26.66], [-3.56, 0.04, 28.49], [-1.87, 1.21, 30.55], [-3.73, 2.18, 30.84], [-3.61, 4.18, 6.9], [-5.42, -1.04, 7.44], [-5.42, 3.13, 9.31], [-5.42, -1.04, 11.21], [-3.61, 4.17, 11.65], [-5.42, -1.04, 13.39], [-3.61, 4.17, 13.83], [-5.42, 3.13, 15.73], [-3.61, 4.17, 17.62], [-5.42, -1.04, 18.07], [-3.61, 4.17, 19.81], [-5.42, -1.04, 20.25], [-5.42, 3.13, 22.15], [-5.42, -1.04, 24.04], [-3.61, 4.17, 24.49], [-5.42, -1.04, 26.21], [-3.61, 4.18, 26.64], [-5.44, 3.14, 28.48], [-3.66, 4.23, 30.27], [-5.34, -0.97, 30.75], [-10.83, -2.08, 6.9], [-12.64, -1.04, 7.44], [-12.64, -3.13, 9.31], [-0.0, 2.09, 11.21], [-10.84, -2.09, 11.65], [0.0, 2.09, 13.39], [-10.84, -2.09, 13.83], [0.0, 0.0, 15.73], [-10.84, -2.09, 17.62], [0.0, 2.09, 18.07], [-10.84, -2.09, 19.81], [0.0, 2.09, 20.25], [0.0, 0.0, 22.15], [0.0, 2.09, 24.04], [-10.84, -2.09, 24.49], [-12.64, -1.05, 26.24], [-10.82, -2.08, 26.67], [-0.07, 0.0, 28.66], [-10.83, -2.12, 30.36], [-12.59, -0.98, 31.04], [-12.64, 1.05, 6.9], [-1.8, 5.22, 7.44], [-1.81, 3.13, 9.31], [-1.81, 5.21, 11.21], [0.0, 4.17, 11.65], [-1.81, 5.21, 13.39], [0.0, 4.17, 13.83], [-1.81, 3.13, 15.73], [0.0, 4.17, 17.62], [-1.81, 5.21, 18.07], [0.0, 4.17, 19.81], [-1.81, 5.21, 20.25], [-1.81, 3.13, 22.15], [-1.81, 5.21, 24.04], [0.0, 4.17, 24.49], [-1.79, 5.21, 26.23], [-12.64, 1.04, 26.67], [-1.76, 3.16, 28.63], [-12.58, 1.15, 30.63], [-2.03, 5.32, 31.14], [-12.36, 2.52, 54.54], [-1.85, -0.19, 53.46], [-5.19, 2.45, 53.43], [-3.03, 2.03, 53.79], [-12.53, -0.46, 51.95], [-5.49, -1.35, 52.18], [-2.16, 2.82, 51.86], [-3.0, 4.91, 51.6], [-2.85, 1.84, 49.91], [-5.34, 2.01, 49.74], [-2.23, -0.32, 49.74], [-12.6, 2.77, 49.65], [-3.15, 5.05, 47.86], [-2.22, 2.73, 47.62], [-5.4, -1.11, 47.69], [-12.37, -0.53, 47.53], [-12.37, 2.6, 45.74], [-2.22, -0.41, 45.66], [-5.4, 2.01, 45.59], [-3.14, 1.92, 45.41], [-12.63, -0.42, 43.69], [-5.38, -1.18, 43.45], [-2.24, 2.8, 43.52], [-2.89, 4.95, 43.36], [-2.89, 1.82, 41.57], [-5.38, 1.94, 41.48], [-2.24, -0.33, 41.42], [-12.63, 2.7, 41.24], [-3.15, 5.05, 39.52], [-2.22, 2.73, 39.28], [-5.4, -1.11, 39.35], [-12.37, -0.53, 39.19], [-12.49, 2.55, 37.46], [-2.36, 5.5, 37.06], [-5.39, 2.01, 37.25], [-3.14, 1.69, 37.16], [-12.59, -0.59, 35.53], [-5.64, -1.08, 35.04], [-2.18, 2.54, 35.3], [-3.15, 4.54, 34.84], [-2.5, 1.4, 33.35], [-4.89, 2.16, 33.25], [-1.99, 5.44, 33.09], [-12.46, 1.98, 33.15], [-6.04, 4.08, 54.54], [-8.17, -1.76, 53.46], [-11.51, 0.89, 53.43], [-9.35, 0.47, 53.79], [-6.21, 1.1, 51.95], [-11.81, -2.91, 52.18], [-8.48, 1.25, 51.86], [-9.32, 3.34, 51.6], [-9.17, 0.27, 49.91], [-11.66, 0.45, 49.74], [-8.55, -1.88, 49.74], [-6.28, 4.34, 49.65], [-9.47, 3.49, 47.86], [-8.54, 1.16, 47.62], [-11.72, -2.68, 47.69], [-6.05, 1.04, 47.53], [-6.05, 4.17, 45.74], [-8.54, -1.97, 45.66], [-11.72, 0.45, 45.59], [-9.47, 0.36, 45.41], [-6.31, 1.14, 43.69], [-11.7, -2.75, 43.45], [-8.56, 1.23, 43.52], [-9.21, 3.38, 43.36], [-9.21, 0.26, 41.57], [-11.7, 0.37, 41.48], [-8.56, -1.9, 41.42], [-6.31, 4.27, 41.24], [-9.47, 3.49, 39.52], [-8.54, 1.16, 39.28], [-11.72, -2.68, 39.35], [-6.05, 1.04, 39.19], [-6.02, 4.18, 37.4], [-8.51, -1.77, 37.39], [-11.66, 0.48, 37.29], [-9.41, 0.57, 37.02], [-6.29, 1.28, 35.31], [-11.8, 3.3, 35.09], [-8.55, 1.63, 35.16], [-9.35, 3.73, 35.06], [-9.3, 0.66, 33.27], [-11.82, -0.59, 33.1], [-8.68, -1.49, 33.08], [-6.59, 4.05, 33.06]], "relaxed_positions_A": [[-9.03, 1.05, 6.9], [-10.83, 2.09, 7.44], [-10.83, 0.0, 9.31], [-10.84, 2.09, 11.21], [-9.03, 1.04, 11.65], [-10.84, 2.09, 13.39], [-9.03, 1.04, 13.83], [-10.84, 0.0, 15.73], [-9.03, 1.04, 17.62], [-10.84, 2.09, 18.07], [-9.03, 1.04, 19.81], [-10.84, 2.09, 20.25], [-10.84, 0.0, 22.15], [-10.84, 2.09, 24.04], [-9.03, 1.04, 24.49], [-10.85, 2.09, 26.24], [-9.03, 1.04, 26.69], [-10.81, -0.02, 28.62], [-8.97, 1.01, 30.56], [-10.71, 2.12, 30.83], [-5.42, 1.05, 6.9], [-7.22, 2.09, 7.44], [-7.22, 0.0, 9.31], [-7.23, 2.09, 11.21], [-5.42, 1.04, 11.65], [-7.22, 2.09, 13.39], [-5.42, 1.04, 13.83], [-7.22, 0.0, 15.73], [-5.42, 1.04, 17.62], [-7.22, 2.09, 18.07], [-5.42, 1.04, 19.81], [-7.22, 2.09, 20.25], [-7.22, 0.0, 22.15], [-7.22, 2.09, 24.04], [-5.42, 1.04, 24.49], [-7.23, 2.07, 26.22], [-5.42, 1.05, 26.65], [-7.27, -0.05, 28.56], [-5.41, 1.03, 30.25], [-7.17, 1.98, 30.86], [-7.22, 4.18, 6.9], [-9.03, -1.04, 7.44], [-9.03, 3.13, 9.31], [-9.03, -1.04, 11.21], [-7.22, 4.17, 11.65], [-9.03, -1.04, 13.39], [-7.22, 4.17, 13.83], [-9.03, 3.13, 15.73], [-7.22, 4.17, 17.62], [-9.03, -1.04, 18.07], [-7.22, 4.17, 19.81], [-9.03, -1.04, 20.25], [-9.03, 3.13, 22.15], [-9.03, -1.04, 24.04], [-7.22, 4.17, 24.49], [-9.04, -1.04, 26.22], [-7.24, 4.17, 26.67], [-9.0, 3.12, 28.55], [-7.11, 4.09, 30.52], [-9.01, -1.27, 31.14], [-1.8, 1.05, 6.9], [-3.61, 2.09, 7.44], [-3.61, 0.0, 9.31], [-3.61, 2.09, 11.21], [-1.81, 1.04, 11.65], [-3.61, 2.09, 13.39], [-1.81, 1.04, 13.83], [-3.61, 0.0, 15.73], [-1.81, 1.04, 17.62], [-3.61, 2.09, 18.07], [-1.81, 1.04, 19.81], [-3.61, 2.09, 20.25], [-3.61, 0.0, 22.15], [-3.61, 2.09, 24.04], [-1.81, 1.04, 24.49], [-3.6, 2.09, 26.22], [-1.8, 1.04, 26.67], [-3.56, 0.04, 28.5], [-1.87, 1.21, 30.55], [-3.7, 2.18, 30.81], [-3.61, 4.18, 6.9], [-5.42, -1.04, 7.44], [-5.42, 3.13, 9.31], [-5.42, -1.04, 11.21], [-3.61, 4.17, 11.65], [-5.42, -1.04, 13.39], [-3.61, 4.17, 13.83], [-5.42, 3.13, 15.73], [-3.61, 4.17, 17.62], [-5.42, -1.04, 18.07], [-3.61, 4.17, 19.81], [-5.42, -1.04, 20.25], [-5.42, 3.13, 22.15], [-5.42, -1.04, 24.04], [-3.61, 4.17, 24.49], [-5.42, -1.04, 26.22], [-3.61, 4.18, 26.65], [-5.44, 3.15, 28.48], [-3.66, 4.24, 30.28], [-5.34, -0.97, 30.78], [-10.83, -2.08, 6.9], [-12.64, -1.04, 7.44], [-12.64, -3.13, 9.31], [-0.0, 2.09, 11.21], [-10.84, -2.09, 11.65], [0.0, 2.09, 13.39], [-10.84, -2.09, 13.83], [0.0, 0.0, 15.73], [-10.84, -2.09, 17.62], [0.0, 2.09, 18.07], [-10.84, -2.09, 19.81], [0.0, 2.09, 20.25], [0.0, 0.0, 22.15], [0.0, 2.09, 24.04], [-10.84, -2.09, 24.49], [-12.63, -1.05, 26.24], [-10.82, -2.08, 26.68], [-0.06, 0.0, 28.67], [-10.82, -2.12, 30.4], [-12.59, -0.96, 31.04], [-12.64, 1.05, 6.9], [-1.8, 5.22, 7.44], [-1.81, 3.13, 9.31], [-1.81, 5.21, 11.21], [0.0, 4.17, 11.65], [-1.81, 5.21, 13.39], [0.0, 4.17, 13.83], [-1.81, 3.13, 15.73], [0.0, 4.17, 17.62], [-1.81, 5.21, 18.07], [0.0, 4.17, 19.81], [-1.81, 5.21, 20.25], [-1.81, 3.13, 22.15], [-1.81, 5.21, 24.04], [0.0, 4.17, 24.49], [-1.79, 5.21, 26.23], [-12.63, 1.04, 26.69], [-1.75, 3.16, 28.61], [-12.58, 1.17, 30.66], [-2.02, 5.31, 31.13], [-12.41, 2.51, 54.59], [-1.89, -0.2, 53.51], [-5.23, 2.44, 53.48], [-3.07, 2.03, 53.84], [-12.57, -0.47, 52.0], [-5.54, -1.35, 52.23], [-2.2, 2.81, 51.91], [-3.04, 4.9, 51.66], [-2.9, 1.83, 49.96], [-5.38, 2.0, 49.8], [-2.27, -0.32, 49.79], [-12.64, 2.77, 49.7], [-3.19, 5.05, 47.92], [-2.26, 2.72, 47.67], [-5.44, -1.12, 47.74], [-12.41, -0.53, 47.59], [-12.41, 2.6, 45.8], [-2.26, -0.42, 45.71], [-5.44, 2.01, 45.64], [-3.19, 1.91, 45.47], [-12.67, -0.43, 43.75], [-5.42, -1.19, 43.5], [-2.28, 2.79, 43.57], [-2.93, 4.94, 43.42], [-2.93, 1.81, 41.63], [-5.42, 1.93, 41.54], [-2.28, -0.34, 41.47], [-12.67, 2.7, 41.3], [-3.19, 5.05, 39.58], [-2.26, 2.72, 39.33], [-5.44, -1.12, 39.4], [-12.41, -0.53, 39.25], [-12.56, 2.55, 37.52], [-2.43, 5.49, 37.08], [-5.42, 2.01, 37.32], [-3.18, 1.69, 37.19], [-12.63, -0.56, 35.54], [-5.64, -1.08, 35.04], [-2.22, 2.52, 35.32], [-3.16, 4.53, 34.84], [-2.6, 1.4, 33.36], [-5.02, 2.03, 33.4], [-1.98, 5.46, 33.11], [-12.44, 2.07, 33.16], [-6.09, 4.07, 54.59], [-8.21, -1.76, 53.51], [-11.55, 0.88, 53.48], [-9.39, 0.46, 53.84], [-6.25, 1.09, 52.0], [-11.86, -2.92, 52.23], [-8.52, 1.25, 51.91], [-9.36, 3.34, 51.66], [-9.22, 0.27, 49.96], [-11.7, 0.44, 49.8], [-8.59, -1.89, 49.79], [-6.32, 4.33, 49.7], [-9.51, 3.48, 47.92], [-8.58, 1.16, 47.67], [-11.76, -2.68, 47.74], [-6.09, 1.03, 47.59], [-6.09, 4.16, 45.8], [-8.58, -1.98, 45.71], [-11.76, 0.44, 45.64], [-9.51, 0.35, 45.47], [-6.35, 1.14, 43.75], [-11.74, -2.75, 43.5], [-8.6, 1.23, 43.57], [-9.25, 3.38, 43.42], [-9.25, 0.25, 41.63], [-11.74, 0.37, 41.54], [-8.6, -1.9, 41.47], [-6.35, 4.26, 41.3], [-9.51, 3.48, 39.58], [-8.58, 1.16, 39.33], [-11.76, -2.68, 39.4], [-6.09, 1.03, 39.25], [-6.03, 4.18, 37.43], [-8.53, -1.77, 37.47], [-11.72, 0.47, 37.34], [-9.48, 0.55, 37.07], [-6.39, 1.25, 35.42], [-11.85, 3.31, 35.2], [-8.63, 1.63, 35.23], [-9.39, 3.74, 35.1], [-9.33, 0.64, 33.31], [-11.84, -0.52, 33.13], [-8.67, -1.5, 33.13], [-6.59, 4.02, 33.08]], "largest_force_eV_per_A": 0.052}, "run_times": ["structure search with the learned potential PET-MAD and D3 (228 atoms): 476 s on 16 vCPUs (AMD EPYC).", "r²SCAN+rVV10 potentials and edges of a bulk crystal in our DFT code, 2 runs (8 to 10 atoms): 6 to 8 s each on 16 vCPUs (AMD EPYC).", "HSE06 band edges of a bulk crystal in our DFT code, 2 runs (8 to 10 atoms): 9 to 11 s each on 16 vCPUs (AMD EPYC).", "r²SCAN+rVV10 relaxation of a slab in our DFT code, 3 runs (88 to 228 atoms): 99 to 1,852 s each on 16 vCPUs (AMD EPYC).", "r²SCAN+rVV10 single point of a slab in our DFT code, 3 runs (88 to 228 atoms): 41 to 432 s each on 16 vCPUs (AMD EPYC, Intel Xeon)."]}